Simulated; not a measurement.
{"material": "Fm-3m Pt(111) on P2/c ZnWO₄(010)", "family": "metals on semiconductors and insulators", "design": {"substrate": "ZnWO4", "film": "Pt", "fit": 1}, "method": "One abrupt interface between two stoichiometric slabs in vacuum, at 0 K, with the film strained to the substrate. Indices are on the axes of each space group's standard setting. Each crystal was relaxed beforehand in r²SCAN+rVV10 in VASP. The learned potential PET-MAD ranked its faces and endings, and with D3 chose the arrangement, and but for magnetic metals and some other magnets set the film's thinning and inner displacements and each slab's far face, which DFT holds as they are. r²SCAN+rVV10 in our DFT code (PAW, 480 eV, dipole correction) relaxed up to 6 Å on each side of the interface, and the same atoms of each slab alone, for up to three pairs of endings. The values are those of the pair with the highest work of separation less the cost of its two cuts, which is the potential's less what the bare slabs gain in DFT. Band edges are those of the unstrained bulk crystals in HSE06, plus any spin–orbit shift from r²SCAN in VASP, lined up by the atoms' potentials in each slab's middle, and followed to the interface along any field there.", "check_against_measurements": {"summary": "The barriers were compared with published measurements on 249 pairs, whatever face was measured and with a pair's two barriers related by its measured gap, and were 0.45 eV off for electrons and 0.53 for holes (root mean square), with the largest misses on wide gaps. Their differences between two substrates under one metal beat predicting none, though for electrons only narrowly without the gaps of over 5 eV, but those between two metals on one substrate didn't: they were 0.44 eV off against 0.38, though 70% of those measured at 0.2 eV or more had the right sign. The works were compared with those of 62 pairs, mostly from liquid drops on ceramics or glass and then raised by 28% (the median by which the solid metals' calculated surface energies exceed their liquids' measured surface tensions), and were 0.76 J/m² too high on average, most of all on nitrides, SiC and diamond, and their differences were worse than predicting none (1.04 against 0.54 J/m²). The dipole is unchecked. Where two metals' barriers were calculated to differ by 0.65 eV or more, the measured difference was typically a third of that, so a ranking of metals is the calculation's, and may not hold in real contacts. The 25 electron barriers that were calculated at 0.6 eV or less, with 1.5 eV or more for holes, were 0.5 eV too low on average. About a fifth of the library was added after this comparison: most of its magnets, ordered alloys and semimetals, every crystal of over 24 atoms, and those with Pr, Nd or a noble gas. Eleven electron barriers with those metals, seven of them Cr's, were then 0.77 eV off, or 0.43 without Cr on BN, which was 2.2 eV too low. Three more were stopped unfinished.", "properties": {"electron barrier": {"bar": "missed, with an error in a change of substrate of 0.63 eV, against a bar of 0.40 and 1.31 for predicting no change", "least_change_taken_as_resolved": "0.65 eV"}, "hole barrier": {"bar": "missed, with an error in a change of substrate of 0.80 eV, against a bar of 0.40 and 1.71 for predicting no change", "least_change_taken_as_resolved": "0.8 eV"}}, "failed": {"a barrier's change between two metals on one substrate": "an error of 0.44 eV, against a bar of 0.40 and 0.38 for predicting no change", "work of separation": "an error in a change of 1.04 J/m², against a bar of 0.45 and 0.54 for predicting no change"}}, "known_limit": "Against measurements of liquid metals on crystals with a gap, this method's works of separation did worse than predicting no change. They are those of ideal, clean faces, and can be many times the measured ones, above all on diamond, SiC and nitrides.", "warnings": ["Nothing tests how far the two crystals would react in time, or whether this interface could be grown. Other faces, endings or oxygen contents can give very different values."], "substrate": {"formula": "ZnWO4", "space_group": "P2/c", "lattice_lengths_A": [4.661, 5.689, 4.908], "face": "(010)", "cells_in_the_ending": 1, "outer_planes_before_relaxing": "O₂, Zn at 0.3 Å, W at 1.1 Å, O₂ at 1.6 Å", "on_the_relaxed_bare_face": "each element's outermost atom lies at a depth of 0.0 Å for O, 0.5 Å for Zn and 1.1 Å for W", "hse06_gap_eV": 4.35, "r2scan_rvv10_gap_without_spin_orbit_coupling_eV": 3.26, "spin_orbit_coupling_included": true, "bare_ionisation_energy_eV": 8.18, "bare_electron_affinity_eV": 3.83}, "film": {"formula": "Pt", "space_group": "Fm-3m", "lattice_lengths_A": [3.935, 3.935, 3.935], "face": "(111)", "cells_in_the_ending": 1, "outer_planes_before_relaxing": "Pt, Pt at 2.3 Å", "note": "The lattice lengths are the unstrained crystal's, and the bare levels the strained film's.", "bare_work_function_eV": 5.82}, "fit": "10 cells of Pt(111) on 3 of ZnWO₄(010), with [1-21] along [001], in 68.6 Å² and 204 atoms; the film is strained by +2.0% and +0.4% in the plane and −1.4% along its normal", "values": {"electron_barrier_eV": 1.19, "hole_barrier_eV": 3.16, "work_of_separation_J_per_m2": 0.84, "shortest_distance_across_A": 2.2, "interface_dipole_eV": 0.8}, "standard_errors": {}, "definitions": {"electron_barrier_eV": "The substrate's conduction edge less the Fermi level.", "hole_barrier_eV": "The Fermi level less the substrate's valence edge.", "work_of_separation_J_per_m2": "The energy to part the interface into two relaxed slabs, with the film still strained.", "shortest_distance_across_A": "The shortest distance between an atom of the substrate and one of the film.", "interface_dipole_eV": "How far joining raises the film's levels against the substrate's, from where a common vacuum level puts them."}, "search": ["the learned potential PET-MAD, with D3's dispersion, relaxed 32 placings, and has a work of separation of 0.91 J/m² for this one", "ZnWO₄ ends, before relaxing and in one cell of its face, in O₂, Zn at 0.3 Å, W at 1.1 Å, O₂ at 1.6 Å"], "other_endings": [], "bonding": "shortest distance across 2.20 Å (Pt–O, the film's atom first); contacts within 1.17 times their covalent radii and 0.7 Å of both atoms' shortest: Pt–O 5.8 per nm² at 2.20–2.23 Å, Pt–Zn 5.8 per nm² at 2.70–3.01 Å", "structure": {"cell_A": [[0.041, 4.908, 0.0], [-13.983, 0.0, 0.0], [0.0, 0.0, 48.0]], "symbols": "O O Zn W O O O O W Zn O O O O Zn W O O O O W Zn O O O O Zn W O O O O W Zn O O O O Zn W O O O O W Zn O O O O Zn W O O O O W Zn O O O O Zn W O O O O W Zn O O O O Zn W O O O O W Zn O O O O Zn W O O O O W Zn O O O O Zn W O O O O W Zn O O O O Zn W O O O O W Zn O O O O Zn W O O O O W Zn O O O O Zn W O O O O W Zn O O Pt Pt Pt Pt Pt Pt Pt Pt Pt Pt Pt Pt Pt Pt Pt Pt Pt Pt Pt Pt Pt Pt Pt Pt Pt Pt Pt Pt Pt Pt Pt Pt Pt Pt Pt Pt Pt Pt Pt Pt Pt Pt Pt Pt Pt Pt Pt Pt Pt Pt Pt Pt Pt Pt Pt Pt Pt Pt Pt Pt", "substrate_atoms": 144, "positions_from_the_learned_potential_A": [[-8.09, 4.59, 6.63], [-5.84, 2.78, 6.62], [-9.32, 1.24, 7.16], [-6.97, 3.69, 7.67], [-8.01, 2.19, 8.2], [-5.96, 0.28, 8.2], [-5.96, 2.75, 9.38], [-7.97, 4.62, 9.37], [-6.98, 1.23, 9.85], [-4.63, 3.68, 10.59], [-5.79, 0.47, 10.94], [-8.18, 1.98, 10.94], [-8.15, 4.43, 12.32], [-5.77, 2.93, 12.32], [-9.31, 1.23, 12.64], [-6.96, 3.68, 13.43], [-7.99, 2.14, 13.87], [-5.97, 0.32, 13.87], [-5.95, 2.77, 15.07], [-7.97, 4.59, 15.07], [-6.98, 1.23, 15.51], [-4.63, 3.68, 16.3], [-5.79, 0.48, 16.62], [-8.17, 1.98, 16.62], [-8.15, 4.43, 18.01], [-5.77, 2.93, 18.01], [-9.31, 1.23, 18.33], [-6.96, 3.68, 19.12], [-7.99, 2.14, 19.56], [-5.97, 0.32, 19.56], [-5.95, 2.77, 20.76], [-7.97, 4.59, 20.76], [-6.98, 1.23, 21.2], [-4.63, 3.68, 21.99], [-5.79, 0.48, 22.31], [-8.17, 1.98, 22.31], [-8.14, 4.44, 23.7], [-5.75, 2.95, 23.71], [-9.31, 1.23, 23.98], [-6.94, 3.72, 24.79], [-7.98, 2.17, 25.24], [-5.98, 0.37, 25.21], [-5.93, 2.82, 26.47], [-7.98, 4.64, 26.44], [-6.98, 1.28, 26.85], [-4.65, 3.69, 27.76], [-5.8, 0.47, 27.91], [-8.15, 2.08, 28.0], [-3.43, 4.59, 6.63], [-1.18, 2.78, 6.62], [-4.66, 1.24, 7.16], [-2.31, 3.69, 7.67], [-3.35, 2.19, 8.2], [-1.3, 0.28, 8.2], [-1.3, 2.75, 9.38], [-3.31, 4.62, 9.37], [-2.32, 1.23, 9.85], [0.03, 3.68, 10.59], [-1.13, 0.47, 10.94], [-3.51, 1.98, 10.94], [-3.49, 4.43, 12.32], [-1.11, 2.93, 12.32], [-4.65, 1.23, 12.64], [-2.3, 3.68, 13.43], [-3.33, 2.14, 13.87], [-1.31, 0.32, 13.87], [-1.29, 2.77, 15.07], [-3.31, 4.59, 15.07], [-2.32, 1.23, 15.51], [0.03, 3.68, 16.3], [-1.13, 0.48, 16.62], [-3.51, 1.98, 16.62], [-3.49, 4.43, 18.01], [-1.11, 2.93, 18.01], [-4.65, 1.23, 18.33], [-2.3, 3.68, 19.12], [-3.33, 2.14, 19.56], [-1.31, 0.32, 19.56], [-1.29, 2.77, 20.76], [-3.31, 4.59, 20.76], [-2.32, 1.23, 21.2], [0.03, 3.68, 21.99], [-1.13, 0.48, 22.31], [-3.51, 1.98, 22.31], [-3.48, 4.43, 23.73], [-1.12, 2.93, 23.73], [-4.63, 1.24, 23.98], [-2.3, 3.68, 24.84], [-3.33, 2.14, 25.29], [-1.3, 0.31, 25.28], [-1.24, 2.74, 26.47], [-3.33, 4.61, 26.48], [-2.3, 1.22, 26.88], [-13.9, 3.65, 27.74], [-1.22, 0.33, 28.04], [-3.38, 2.11, 28.05], [-12.75, 4.59, 6.63], [-10.5, 2.78, 6.62], [0.0, 1.24, 7.16], [-11.63, 3.69, 7.67], [-12.67, 2.19, 8.2], [-10.62, 0.28, 8.2], [-10.62, 2.75, 9.38], [-12.63, 4.62, 9.37], [-11.64, 1.23, 9.85], [-9.29, 3.68, 10.59], [-10.45, 0.47, 10.94], [-12.84, 1.98, 10.94], [-12.81, 4.43, 12.32], [-10.43, 2.93, 12.32], [-13.97, 1.23, 12.64], [-11.62, 3.68, 13.43], [-12.65, 2.14, 13.87], [-10.64, 0.32, 13.87], [-10.62, 2.77, 15.07], [-12.63, 4.59, 15.07], [-11.64, 1.23, 15.51], [-9.29, 3.68, 16.3], [-10.45, 0.48, 16.62], [-12.83, 1.98, 16.62], [-12.81, 4.43, 18.01], [-10.43, 2.93, 18.01], [-13.97, 1.23, 18.33], [-11.62, 3.68, 19.12], [-12.65, 2.14, 19.56], [-10.64, 0.32, 19.56], [-10.62, 2.77, 20.76], [-12.63, 4.59, 20.76], [-11.64, 1.23, 21.2], [-9.29, 3.68, 21.99], [-10.45, 0.48, 22.31], [-12.83, 1.98, 22.31], [-12.82, 4.41, 23.7], [-10.42, 2.93, 23.7], [-0.0, 1.22, 23.97], [-11.64, 3.64, 24.79], [-12.62, 2.09, 25.2], [-10.63, 0.28, 25.23], [-10.58, 2.72, 26.44], [-12.62, 4.53, 26.45], [-11.61, 1.17, 26.85], [-9.28, 3.68, 27.56], [-10.47, 0.36, 28.01], [-12.81, 1.97, 27.87], [-4.36, 3.26, 41.38], [-2.96, 4.07, 39.12], [-5.78, 2.44, 36.9], [-4.37, 3.28, 34.69], [-2.94, 4.09, 32.4], [-3.0, 2.43, 30.19], [-7.16, 3.26, 41.38], [-5.76, 4.07, 39.12], [-8.57, 2.44, 36.9], [-7.19, 3.27, 34.68], [-5.76, 4.09, 32.51], [-5.76, 2.51, 30.24], [-5.78, 0.8, 41.38], [-4.38, 1.62, 39.12], [-7.16, 4.9, 36.9], [-5.8, 0.82, 34.7], [-4.39, 1.63, 32.5], [-4.36, 4.88, 30.21], [-9.96, 3.26, 41.38], [-8.56, 4.07, 39.12], [-11.37, 2.44, 36.9], [-9.96, 3.27, 34.67], [-8.61, 4.09, 32.36], [-8.53, 2.44, 30.15], [-8.58, 0.8, 41.38], [-7.18, 1.62, 39.12], [-9.95, 4.9, 36.9], [-8.6, 0.8, 34.67], [-7.18, 1.64, 32.49], [-7.12, 4.9, 30.26], [-12.75, 3.26, 41.38], [-11.35, 4.07, 39.12], [-0.18, 2.44, 36.9], [-12.77, 3.28, 34.71], [-11.37, 4.11, 32.49], [-11.39, 2.49, 30.27], [-11.37, 0.8, 41.38], [-9.97, 1.62, 39.12], [-12.75, 4.9, 36.9], [-11.38, 0.82, 34.69], [-9.97, 1.65, 32.44], [-10.0, 0.0, 30.14], [-1.57, 3.26, 41.38], [-0.17, 4.07, 39.12], [-2.98, 2.44, 36.9], [-1.59, 3.27, 34.68], [-0.18, 4.1, 32.49], [-0.17, 2.51, 30.23], [-0.19, 0.8, 41.38], [-12.77, 1.62, 39.12], [-1.56, 4.9, 36.9], [-0.21, 0.82, 34.69], [-12.78, 1.64, 32.51], [-12.8, 0.0, 30.24], [-2.98, 0.8, 41.38], [-1.58, 1.62, 39.12], [-4.36, 4.9, 36.9], [-3.0, 0.8, 34.68], [-1.61, 1.65, 32.45], [-1.59, 0.02, 30.18]], "relaxed_positions_A": [[-8.09, 4.59, 6.63], [-5.84, 2.78, 6.62], [-9.32, 1.24, 7.16], [-6.97, 3.69, 7.67], [-8.01, 2.19, 8.2], [-5.96, 0.28, 8.2], [-5.96, 2.75, 9.38], [-7.97, 4.62, 9.37], [-6.98, 1.23, 9.85], [-4.63, 3.68, 10.59], [-5.79, 0.47, 10.94], [-8.18, 1.98, 10.94], [-8.15, 4.43, 12.32], [-5.77, 2.93, 12.32], [-9.31, 1.23, 12.64], [-6.96, 3.68, 13.43], [-7.99, 2.14, 13.87], [-5.97, 0.32, 13.87], [-5.95, 2.77, 15.07], [-7.97, 4.59, 15.07], [-6.98, 1.23, 15.51], [-4.63, 3.68, 16.3], [-5.79, 0.48, 16.62], [-8.17, 1.98, 16.62], [-8.15, 4.43, 18.01], [-5.77, 2.93, 18.01], [-9.31, 1.23, 18.33], [-6.96, 3.68, 19.12], [-7.99, 2.14, 19.56], [-5.97, 0.32, 19.56], [-5.95, 2.77, 20.76], [-7.97, 4.59, 20.76], [-6.98, 1.23, 21.2], [-4.63, 3.68, 21.99], [-5.79, 0.48, 22.31], [-8.17, 1.98, 22.31], [-8.14, 4.44, 23.68], [-5.76, 2.95, 23.7], [-9.31, 1.23, 24.01], [-6.94, 3.73, 24.8], [-7.99, 2.19, 25.22], [-5.99, 0.37, 25.21], [-5.95, 2.83, 26.47], [-8.0, 4.65, 26.41], [-7.01, 1.29, 26.85], [-4.68, 3.7, 27.83], [-5.85, 0.48, 27.9], [-8.17, 2.09, 28.0], [-3.43, 4.59, 6.63], [-1.18, 2.78, 6.62], [-4.66, 1.24, 7.16], [-2.31, 3.69, 7.67], [-3.35, 2.19, 8.2], [-1.3, 0.28, 8.2], [-1.3, 2.75, 9.38], [-3.31, 4.62, 9.37], [-2.32, 1.23, 9.85], [0.03, 3.68, 10.59], [-1.13, 0.47, 10.94], [-3.51, 1.98, 10.94], [-3.49, 4.43, 12.32], [-1.11, 2.93, 12.32], [-4.65, 1.23, 12.64], [-2.3, 3.68, 13.43], [-3.33, 2.14, 13.87], [-1.31, 0.32, 13.87], [-1.29, 2.77, 15.07], [-3.31, 4.59, 15.07], [-2.32, 1.23, 15.51], [0.03, 3.68, 16.3], [-1.13, 0.48, 16.62], [-3.51, 1.98, 16.62], [-3.49, 4.43, 18.01], [-1.11, 2.93, 18.01], [-4.65, 1.23, 18.33], [-2.3, 3.68, 19.12], [-3.33, 2.14, 19.56], [-1.31, 0.32, 19.56], [-1.29, 2.77, 20.76], [-3.31, 4.59, 20.76], [-2.32, 1.23, 21.2], [0.03, 3.68, 21.99], [-1.13, 0.48, 22.31], [-3.51, 1.98, 22.31], [-3.47, 4.43, 23.74], [-1.13, 2.92, 23.73], [-4.63, 1.24, 24.02], [-2.3, 3.68, 24.86], [-3.33, 2.14, 25.29], [-1.3, 0.31, 25.29], [-1.25, 2.75, 26.48], [-3.35, 4.61, 26.5], [-2.32, 1.22, 26.91], [-13.9, 3.65, 27.81], [-1.23, 0.35, 28.05], [-3.38, 2.11, 28.06], [-12.75, 4.59, 6.63], [-10.5, 2.78, 6.62], [0.0, 1.24, 7.16], [-11.63, 3.69, 7.67], [-12.67, 2.19, 8.2], [-10.62, 0.28, 8.2], [-10.62, 2.75, 9.38], [-12.63, 4.62, 9.37], [-11.64, 1.23, 9.85], [-9.29, 3.68, 10.59], [-10.45, 0.47, 10.94], [-12.84, 1.98, 10.94], [-12.81, 4.43, 12.32], [-10.43, 2.93, 12.32], [-13.97, 1.23, 12.64], [-11.62, 3.68, 13.43], [-12.65, 2.14, 13.87], [-10.64, 0.32, 13.87], [-10.62, 2.77, 15.07], [-12.63, 4.59, 15.07], [-11.64, 1.23, 15.51], [-9.29, 3.68, 16.3], [-10.45, 0.48, 16.62], [-12.83, 1.98, 16.62], [-12.81, 4.43, 18.01], [-10.43, 2.93, 18.01], [-13.97, 1.23, 18.33], [-11.62, 3.68, 19.12], [-12.65, 2.14, 19.56], [-10.64, 0.32, 19.56], [-10.62, 2.77, 20.76], [-12.63, 4.59, 20.76], [-11.64, 1.23, 21.2], [-9.29, 3.68, 21.99], [-10.45, 0.48, 22.31], [-12.83, 1.98, 22.31], [-12.83, 4.41, 23.7], [-10.44, 2.92, 23.68], [-0.02, 1.21, 24.02], [-11.64, 3.63, 24.79], [-12.63, 2.08, 25.2], [-10.63, 0.26, 25.22], [-10.58, 2.7, 26.41], [-12.63, 4.52, 26.46], [-11.61, 1.15, 26.85], [-9.29, 3.68, 27.56], [-10.46, 0.36, 28.0], [-12.78, 1.96, 27.88], [-4.36, 3.27, 41.38], [-2.96, 4.08, 39.13], [-5.78, 2.45, 36.91], [-4.37, 3.28, 34.71], [-2.94, 4.08, 32.46], [-2.99, 2.45, 30.22], [-7.16, 3.27, 41.38], [-5.76, 4.08, 39.13], [-8.57, 2.45, 36.91], [-7.2, 3.28, 34.7], [-5.76, 4.12, 32.55], [-5.75, 2.53, 30.28], [-5.78, 0.81, 41.38], [-4.38, 1.63, 39.13], [-7.15, 4.91, 36.91], [-5.8, 0.85, 34.73], [-4.39, 1.64, 32.52], [-4.34, 4.89, 30.27], [-9.95, 3.27, 41.38], [-8.55, 4.08, 39.13], [-11.37, 2.45, 36.91], [-9.96, 3.26, 34.69], [-8.6, 4.08, 32.4], [-8.52, 2.46, 30.16], [-8.58, 0.81, 41.38], [-7.18, 1.63, 39.13], [-9.95, 4.91, 36.91], [-8.6, 0.79, 34.68], [-7.18, 1.66, 32.51], [-7.11, 4.93, 30.29], [-12.75, 3.27, 41.38], [-11.35, 4.08, 39.13], [-0.18, 2.45, 36.91], [-12.76, 3.29, 34.73], [-11.36, 4.13, 32.52], [-11.38, 2.51, 30.31], [-11.37, 0.81, 41.38], [-9.97, 1.63, 39.13], [-12.75, 4.91, 36.91], [-11.37, 0.83, 34.72], [-9.97, 1.64, 32.46], [-10.0, 0.02, 30.16], [-1.56, 3.27, 41.38], [-0.16, 4.08, 39.13], [-2.98, 2.45, 36.91], [-1.58, 3.25, 34.7], [-0.17, 4.11, 32.53], [-0.19, 2.56, 30.26], [-0.19, 0.81, 41.38], [-12.77, 1.63, 39.13], [-1.56, 4.91, 36.91], [-0.2, 0.83, 34.71], [-12.78, 1.67, 32.53], [-12.81, 0.03, 30.28], [-2.98, 0.81, 41.38], [-1.58, 1.63, 39.13], [-4.36, 4.91, 36.91], [-3.0, 0.79, 34.71], [-1.6, 1.63, 32.48], [-1.58, 0.07, 30.21]], "largest_force_eV_per_A": 0.059}, "run_times": ["structure search with the learned potential PET-MAD and D3 (204 atoms): 456 s on 16 vCPUs (AMD EPYC).", "r²SCAN+rVV10 potentials and edges of a bulk crystal in our DFT code (12 atoms): 11 s on 16 vCPUs (Intel Xeon).", "HSE06 band edges of a bulk crystal in our DFT code (12 atoms): 9 s on 16 vCPUs (AMD EPYC).", "r²SCAN+rVV10 relaxation of a slab in our DFT code, 3 runs (60 to 204 atoms): 109 to 2,227 s each on 16 vCPUs (AMD EPYC, Intel Xeon).", "r²SCAN+rVV10 single point of a slab in our DFT code (204 atoms): 227 s on 60 vCPUs (AMD EPYC).", "r²SCAN+rVV10 single point of a slab in our DFT code, 2 runs (60 to 144 atoms): 73 to 344 s each on 16 vCPUs (Intel Xeon)."]}